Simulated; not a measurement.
{"formula": "Ba2YS3", "space_group": "C2/m", "property": "Bader charges", "method": {"name": "r²SCAN+rVV10, with Bader's analysis of the density", "program": "our DFT code", "known_error": "In our tests on over 100 crystals, our DFT code's and VASP's mean charges of an element differed by 0.01 e in the median, and by about 0.3 e at most, in perchlorates, where our DFT code's match a calculation with all the electrons."}, "notes": ["A Bader charge is not an oxidation state: in a salt it's usually smaller, and in an alloy it also counts how the atoms share the space.", "Our own script averages the atoms' charges, and gives any maximum of the density on a bond between two like atoms of a non-metal or metalloid to those atoms.", "Electrons between the atoms, as in an electride, count as an atom's unless the density has a maximum there."], "structure": {"cell": {"a": 7.355, "b": 12.73, "c": 7.515, "beta": 109.11}, "sites": [["Ba", "2a", 0, 0, 0], ["Ba", "2d", 0, 0.5, 0.5], ["Ba", "4g", 0, 0.34, 0], ["Y", "4h", 0, 0.1677, 0.5], ["S", "4i", 0.2125, 0, 0.7151], ["S", "8j", 0.2461, 0.1798, 0.2784]], "relaxed_in": "r²SCAN+rVV10", "starting_structure": "a guess, made by putting other elements into a known structure and scaling its cell"}, "values": {"mean_charges_e": {"Ba": 1.3, "Y": 1.95, "S": -1.52}, "mean_basin_volumes_Å3": {"Ba": 27.2, "Y": 15.8, "S": 32.0}}, "ground_state": {"method": "r²SCAN+rVV10", "program": "our DFT code", "energy_above_hull_meV_per_atom": 37, "magnetic_order": "none"}, "run_times": {"this_property": ["Our DFT code, r²SCAN+rVV10 single point with Bader charges (12 atoms, 256 k-points): 17 s on 16 vCPUs (AMD EPYC)."]}}